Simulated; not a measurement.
{"title": "Ordered monolayers of R–SH (R = phenyl) on bare hexagonal La₂O₃(0001)", "method": "Plane-wave PAW DFT in VASP 6.6.1, at 0 K with no vibrations. rev-vdW-DF2 relaxed the structures, and r²SCAN+rVV10, optB88-vdW and BEEF-vdW are single points on those. The three vdW-DFs use VASP's recommended PAW datasets at 500 eV, and r²SCAN+rVV10 harder ones at 600 eV. The single points have real-space projectors, a dipole correction and on a metal a finer mesh of k-points than the relaxations. Smearing is Gaussian, of 0.15 eV on a metal and otherwise 0.03, and energies are extrapolated to none. At each density, rigid molecules with extended chains were packed from random starts, the learned potential PET-MAD-S with D3 relaxed and varied the best of those, and DFT relaxed the lowest few. The free molecule is the lowest of up to four conformers, with its chain extended. A second search on the potential began from the lowest arrangements of the heads and their protons that it had found with ethyl tails. Where a layer seemed to lie too high it had a further start, which was built from a like layer with another tail or on a like face, or came from a longer search on the potential.", "known_errors": "This kind of calculation missed our marks against measured monolayers, each of which was compared at its measured density, or else at the one with the lowest energy per molecule. For 33 layers the change of work function was off by 0.5 to 0.6 eV (69 to 87%, by the functional), mostly too negative, which is about as poor as guessing one value. Only 8 of those were measured from a clean face, and there rev-vdW-DF2 was off by 0.4 eV (56%). The tilts of 22 were off by 23° (109%), mostly too large. The thicknesses of 13 were off by 18%, and the densities of 18 by 19%, both mostly too small. The energies are unchecked. A second, harder search of 55 random layers found a packing over 0.1 eV lower for 3 of them, by up to 0.3 eV (16%). It moved their changes of work function, which depend strongly on the packing, by about 0.14 eV (12%) on average, and by up to 1.6 eV. Finer k-points moved 16 layers' energies by at most 0.02 eV (0.3% on average). The layer is a perfect crystal with at most three molecules in its cell, on a flat face. So small a cell can space the heads unevenly, which overstates a layer's crowding. A real layer has disordered chains, domains and pinholes, and may rebuild the face, as thiolates do on Cu, Ag and Au by binding adatoms. The search started from the stated form of the head, with acidic protons free to move, so another form may be lower. No barrier to forming the layer, or to its falling apart, was calculated. The energies leave out the entropy that a gas loses on binding, and any solvent, so they don't by themselves say which density forms. ", "face": {"name": "bare hexagonal La₂O₃(0001)", "made": "The slab was cut from the bulk crystal, with 2 layers of five planes, of which the lowest is held. Its back is bare and relaxed. It keeps the lattice constants of r²SCAN+rVV10, and was relaxed again in each layer's own cell."}, "molecule": {"formula": "C₆H₆S", "smiles": "Sc1ccccc1", "R": "phenyl"}, "equation": "R–SH → RS* + H*", "notation": "* marks what is on the face, and a negative energy is downhill from the clean face and the gas. The H* is on one of the face's anions. A tilt is from the face's normal, and the thickness runs from the clean face's highest atom to each molecule's highest, both other than H, and is averaged over the cell's molecules. The change of work function is that of the vacuum level over the face, against that under the slab. It leaves out band bending.", "layers": [{"molecules_per_nm²": 4.99, "area_per_molecule_Å²": 20.0, "molecules_in_the_cell": 2, "k_points": "3×3", "energy_of_the_equation_per_molecule_eV": {"rev-vdW-DF2": -1.31, "r²SCAN+rVV10": -1.56, "optB88-vdW": -1.46, "BEEF-vdW": -0.68}, "energy_per_area_in_rev-vdW-DF2_eV_per_nm²": -6.6, "change_of_work_function_eV": {"rev-vdW-DF2": 0.08, "r²SCAN+rVV10": 0.17, "optB88-vdW": 0.11, "BEEF-vdW": 0.2}, "tilt_of_each_tail_degrees": [6, 51], "thickness_Å": 5.6, "each_molecule's_bonds_to_the_face_Å": ["S–La 2.92, S–La 3.05, S–La 3.17", "S–La 2.90, C–La 3.08, S–La 3.15, S–La 3.18, C–La 3.42"], "packings_relaxed_with_the_potential": 328, "DFT's_other_packings_above_it_eV_per_molecule": [0.0, 0.05, 0.1], "notes_on_the_results": {"doubts": ["One of the face's O has moved by 1.0 Å under the layer, and the values include that change of the face."]}}, {"molecules_per_nm²": 3.74, "area_per_molecule_Å²": 26.7, "molecules_in_the_cell": 2, "k_points": "2×3", "energy_of_the_equation_per_molecule_eV": {"rev-vdW-DF2": -1.74, "r²SCAN+rVV10": -1.97, "optB88-vdW": -1.9, "BEEF-vdW": -1.42}, "energy_per_area_in_rev-vdW-DF2_eV_per_nm²": -6.5, "change_of_work_function_eV": {"rev-vdW-DF2": 0.14, "r²SCAN+rVV10": 0.2, "optB88-vdW": 0.16, "BEEF-vdW": 0.26}, "tilt_of_each_tail_degrees": [37, 14], "thickness_Å": 5.6, "each_molecule's_bonds_to_the_face_Å": ["S–La 3.04, S–La 3.10, S–La 3.13", "S–La 3.03, S–La 3.10, S–La 3.14"], "packings_relaxed_with_the_potential": 315, "DFT's_other_packings_above_it_eV_per_molecule": [0.26, 0.26, 0.26, 0.26], "notes_on_the_results": {"doubts": ["One of the face's O has moved by 2.4 Å under the layer, and the values include that change of the face."]}}, {"molecules_per_nm²": 2.99, "area_per_molecule_Å²": 33.4, "molecules_in_the_cell": 2, "k_points": "2×3", "energy_of_the_equation_per_molecule_eV": {"rev-vdW-DF2": -1.53, "r²SCAN+rVV10": -1.81, "optB88-vdW": -1.68, "BEEF-vdW": -1.08}, "energy_per_area_in_rev-vdW-DF2_eV_per_nm²": -4.6, "change_of_work_function_eV": {"rev-vdW-DF2": 0.22, "r²SCAN+rVV10": 0.29, "optB88-vdW": 0.24, "BEEF-vdW": 0.33}, "tilt_of_each_tail_degrees": [40, 65], "thickness_Å": 4.4, "each_molecule's_bonds_to_the_face_Å": ["S–La 2.99, S–La 3.06, S–La 3.67", "S–La 3.06, S–La 3.07, C–La 3.36"], "packings_relaxed_with_the_potential": 313, "DFT's_other_packings_above_it_eV_per_molecule": [0.0, 0.01, 0.02, 0.03], "notes_on_the_results": {"doubts": ["One of the face's O has moved by 1.1 Å under the layer, and the values include that change of the face."]}}], "between_the_densities": {"molecules_per_nm²_with_the_lowest_energy_per_molecule": {"rev-vdW-DF2": 3.74, "r²SCAN+rVV10": 3.74, "optB88-vdW": 3.74, "BEEF-vdW": 3.74}, "one_density_is_within_0.05_eV_of_the_lowest_in_every_method": true, "energy_of_each_added_molecule_eV": {"from 2.99 to 3.74 per nm²": {"rev-vdW-DF2": -2.6, "r²SCAN+rVV10": -2.6, "optB88-vdW": -2.8, "BEEF-vdW": -2.8}, "from 3.74 to 4.99 per nm²": {"rev-vdW-DF2": 0.0, "r²SCAN+rVV10": -0.3, "optB88-vdW": -0.1, "BEEF-vdW": 1.6}}, "note": "An added molecule's energy is a small difference between two layers, which magnifies their errors several times."}, "structure_of_one_layer": {"molecules_per_nm²": 4.99, "cell_Å": [[-5.893, -3.402, 0.0], [0.0, -6.805, 0.0], [0.0, 0.0, 36.0]], "atoms_Å": ["O -1.97 -5.67 1.00 held", "La -3.93 -4.54 1.60 held", "O -3.93 -6.80 3.11 held", "La -1.97 -5.67 4.59 held", "O -3.93 -4.54 5.24 held", "O -1.97 -5.59 7.05", "La -3.93 -4.55 7.72", "O -3.74 -7.07 8.96", "La -1.86 -5.44 10.83", "O -4.09 -4.85 10.31", "O -0.00 -2.27 1.00 held", "La -1.97 -1.14 1.60 held", "O -1.97 -3.40 3.11 held", "La -0.00 -2.27 4.59 held", "O -1.97 -1.14 5.24 held", "O 0.05 -2.30 7.07", "La -1.94 -1.14 7.68", "O -2.06 -3.01 9.38", "La -0.37 -2.03 10.95", "O -2.56 -0.76 11.65", "O -3.93 -2.27 1.00 held", "La -0.00 -4.54 1.60 held", "O -0.00 -6.80 3.11 held", "La -3.93 -2.27 4.59 held", "O -0.00 -4.54 5.24 held", "O -4.00 -2.32 7.06", "La 0.00 -4.53 7.75", "O -0.42 0.01 9.36", "La -4.08 -2.41 10.68", "O 0.11 -4.26 10.62", "S -2.15 -3.48 12.97", "C -2.25 -3.62 14.73", "C -2.54 -2.50 15.52", "C -2.63 -2.62 16.90", "C -2.41 -3.86 17.52", "C -2.11 -4.97 16.74", "C -2.03 -4.86 15.35", "H -2.66 -1.53 15.05", "H -2.85 -1.74 17.51", "H -2.48 -3.95 18.61", "H -1.94 -5.95 17.20", "H -1.80 -5.73 14.73", "S -5.68 -3.11 12.99", "C -5.32 -4.45 14.09", "C -4.80 -5.68 13.65", "C -4.68 -6.76 14.52", "C -4.98 -6.60 15.88", "C -5.38 -5.35 16.35", "C -5.57 -4.29 15.46", "H -4.40 -5.79 12.64", "H -4.38 -7.73 14.13", "H -4.88 -7.45 16.56", "H -5.57 -5.20 17.41", "H -5.92 -3.32 15.83", "H -2.45 -1.01 12.60", "H -4.05 -6.42 9.66"]}, "run_times": ["rev-vdW-DF2 relaxation of a molecule in VASP, with the learned potential PET-MAD-S choosing the steps (13 atoms): 258 s on 32 vCPUs (AMD EPYC).", "single points of a molecule in VASP, in rev-vdW-DF2, optB88-vdW, BEEF-vdW (13 atoms): 193 s on 32 vCPUs (AMD EPYC).", "single points of a molecule in VASP, in r²SCAN+rVV10 (13 atoms): 223 s on 32 vCPUs (AMD EPYC).", "search over packings with the learned potential PET-MAD-S and D3, 22 runs (48 to 76 atoms): 181 to 632 s each on 32 vCPUs (AMD EPYC, Intel Xeon).", "rev-vdW-DF2 relaxation in VASP, with the learned potential PET-MAD-S choosing the steps, 14 runs (56 to 76 atoms): 469 to 2,230 s each on 32 vCPUs (AMD EPYC, Intel Xeon).", "rev-vdW-DF2 relaxation in VASP, with the learned potential PET-MAD-S choosing the steps, 7 runs (30 to 50 atoms): 453 to 3,619 s each on 16 vCPUs (AMD EPYC, Intel Xeon).", "single points in VASP, in rev-vdW-DF2, optB88-vdW, BEEF-vdW, 3 runs (56 to 76 atoms): 600 to 1,523 s each on 32 vCPUs (AMD EPYC, Intel Xeon).", "single points in VASP, in r²SCAN+rVV10, 6 runs (30 to 76 atoms): 914 to 2,317 s each on 32 vCPUs (AMD EPYC, Intel Xeon).", "single points in VASP, in rev-vdW-DF2, with spin, 3 runs (56 to 76 atoms): 496 to 765 s each on 32 vCPUs (AMD EPYC).", "single points in VASP, in rev-vdW-DF2, optB88-vdW, BEEF-vdW, 3 runs (30 to 50 atoms): 2,128 to 2,767 s each on 16 vCPUs (AMD EPYC, Intel Xeon)."]}